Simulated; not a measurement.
{"series": "The size of Pt on a site of Si in crystals with a gap, at the charge -1", "what_changes": "the host", "about": "These values are gathered from the members' own records, and the series may have further members that aren't given here. A pair of members is compared in the methods that have both. The methods disagree on it if two put it in opposite orders, each by more than any stated margin, and it's otherwise too close to tell if one is within that margin. Signs are counted likewise. A percentage is null where the mean size is within the margin. Agreement between methods doesn't show that they're right.", "quantities": [{"quantity": "the relaxation volume with the Fermi level tied to the valence band's edge, in Å³", "methods_and_checks": ["Plane-wave PAW DFT, from supercells' stresses, with each method on its own lattice. Against measurements, and as a share of their mean size, HSE06 missed the volumes of 12 dopants in Si, Ge, GaAs and diamond by 20% on average, the pressure shifts of 16 levels in Si, Ge, GaAs and InP by 19%, and the traceless dipoles of 6 defects in Si and diamond by 26%, with every clear sign right. Most of those levels' shifts are largely the band's own. No other host was checked, and so no oxide or nitride."], "members": [{"member": "3C-SiC", "HSE06": 7.4, "DD-r²SCAN": 7.7, "r²SCAN": 7.6}, {"member": "4H-SiC", "HSE06": 7.7, "DD-r²SCAN": 7.9, "r²SCAN": 7.9}, {"member": "SiGe ordered as zinc blende", "note": "The search's lowest state in HSE06 had three unpaired electrons. A distorted one with a single unpaired electron was chosen by hand instead, as the likelier real state, so it needn't be HSE06's lowest.", "HSE06": 1.2, "DD-r²SCAN": 1.4, "r²SCAN": 1.5}, {"member": "silicon", "note": "The search's lowest state in HSE06 had three unpaired electrons. A distorted one with a single unpaired electron was chosen by hand instead, as the likelier real state, so it needn't be HSE06's lowest.", "HSE06": -1.9, "DD-r²SCAN": -1.8, "r²SCAN": -1.8}, {"member": "α-quartz", "note": "The search had doubts of its own about this state, such as a rearranged host or a poor fit to a point charge. This volume probably depends on the supercell."}, {"member": "β-Si3N4", "HSE06": 7.7, "DD-r²SCAN": 7.8, "r²SCAN": 8.3}]}]}